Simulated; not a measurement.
{"property": "energy of slip along a plane", "host": "RuAl", "host_structure": "B2", "slip": "slip by 1/2[1 -1 1] on (1 1 0)", "condition": "+3% of normal strain", "series": ["The slip by 1/2[1 -1 1] on (1 1 0) in B2 RuAl, by normal strain"], "definition": "It's the generalised stacking-fault energy: the excess over the perfect crystal, for each unit of area, as the crystal above a plane slips on that below. Its highest value is the unstable fault energy, and isn't a dislocation's Peierls barrier. On the straight path the atoms and the cell relax only along the normal. On the free path they also relax sideways, at right angles to the vector. No atom relaxes along the vector, and the plane keeps its smallest cell, so a lower route may exist. The strain lies along the normal, with the plane's lattice held. Every functional's energy is at r²SCAN's constant normal stress, and counts the work done against that, which is most of the strain's effect, so their agreement on it says little.", "method": "r²SCAN, with plane waves and PAW, in a leaning periodic cell of 20 atoms with no vacuum, and one slip plane in its 22 Å. The learned potential PET-MAD mapped 99 shifts, up to 0.9 Å to either side of the straight path, in the unstrained neutral crystal. Its lowest route gave the free path's starts. The plane waves faded out smoothly about a cutoff of 450 eV, with Gaussian smearing of 0.2 eV, and energies are taken to zero width. It was relaxed on 11×8×2 k-points, and its energy is on 19×13×2. The DFT code's search for lower electronic states ran on each final structure, and included magnetic ones. PBEsol, RPBE and LDA repeated the highest points and the end as single points on r²SCAN's structures, at 360, 360 and 360 eV. The structures were scaled by 0.998 for PBEsol, 1.013 for RPBE and 0.990 for LDA, which brings the pure host to that functional's own volume. There is no spin–orbit coupling, and no vibration or temperature. Neighbours are listed out to 3.15 Å, or to 1.22 times the nearest one's distance if that is more.", "known_errors": "The energy of slip hasn't been checked against measurements. Cells half as long again moved six curves' tops by 0.3% on average. A search on a wider grid, with about four times the points, found no lower unbroken path for any of 20 curves drawn at random. The effect of strain or of carriers hasn't been checked against measurements.", "doubts": ["Some of these results are doubtful; see the notes after them."], "geometry_r2SCAN": {"vector_in_the_printed_cells_ang": [-1.492, -2.109, 0.0], "its_length_ang": 2.584, "gap_between_the_atomic_planes_ang": 2.173}, "straight_path": {"highest_energy_mJ_per_m2": {"r2SCAN": 908, "PBEsol": 904, "RPBE": 784, "LDA": 945}, "agreement": "The methods agree on the sign. They span 161, or 18% of their mean size.", "its_share_of_the_vector": 0.5, "steepest_slope_r2SCAN_GPa": 11.53, "curve_r2SCAN": {"share_of_the_vector": [0.1, 0.2, 0.3, 0.4, 0.5, 0.6, 0.7, 0.8, 0.9, 1.0], "energy_mJ_per_m2": [116, 388, 644, 828, 908, 854, 712, 575, 479, 446], "restoring_stress_GPa": [8.39, 11.52, 8.82, 5.48, 0.45, -4.03, -5.74, -4.63, -2.72, 0.0], "expansion_along_the_normal_ang": [0.02, 0.07, 0.14, 0.2, 0.22, 0.24, 0.25, 0.25, 0.24, 0.24], "largest_moment_muB": [0.0, 0.0, 0.36, 0.33, 0.0, 0.0, 0.0, 0.0, 0.0, 0.0], "shortest_distance_across_the_plane_ang": ["Ru–Al 2.58", "Ru–Al 2.59", "Ru–Al 2.63", "Ru–Ru 2.60", "Ru–Ru 2.54", "Ru–Ru 2.50", "Ru–Ru 2.49", "Ru–Ru 2.51", "Ru–Ru 2.56", "Ru–Ru 2.63"]}, "at_the_highest_point_r2SCAN": {"on_the_coarser_mesh_mJ_per_m2": 912, "nearest_inequivalent_atoms": [{"element": "Ru", "height_ang": -3.27, "neighbours_ang": "2 Al at 2.550, 4 Al at 2.584, 2 Al at 2.637, 2 Ru at 2.983, 2 Ru at 3.020, 2 Ru at 3.108", "bader_charge_e": -2.26}, {"element": "Al", "height_ang": -3.26, "neighbours_ang": "4 Ru at 2.584, 2 Ru at 2.634, 2 Ru at 2.718, 2 Al at 2.947, 2 Al at 2.983, 2 Al at 3.037", "bader_charge_e": 2.05}, {"element": "Al", "height_ang": -1.2, "neighbours_ang": "2 Ru at 2.550, 4 Ru at 2.592, 1 Ru at 2.723, 1 Al at 2.914, 2 Al at 2.947, 2 Al at 2.983", "bader_charge_e": 1.96}, {"element": "Ru", "height_ang": -0.98, "neighbours_ang": "1 Ru at 2.537, 4 Al at 2.592, 2 Al at 2.718, 1 Al at 2.723, 2 Ru at 2.983, 2 Ru at 3.108", "bader_charge_e": -1.74}, {"element": "Ru", "height_ang": 1.2, "neighbours_ang": "1 Ru at 2.537, 4 Al at 2.592, 2 Al at 2.718, 1 Al at 2.723, 2 Ru at 2.983, 2 Ru at 3.108", "bader_charge_e": -1.74}, {"element": "Al", "height_ang": 1.41, "neighbours_ang": "2 Ru at 2.550, 4 Ru at 2.592, 1 Ru at 2.723, 1 Al at 2.914, 2 Al at 2.947, 2 Al at 2.983", "bader_charge_e": 1.96}], "cell_ang": [[2.983, 0.0, 0.0], [0.0, 4.219, 0.0], [-0.746, -1.055, 21.95]], "atoms_ang": ["Ru 0.000 2.109 1.047", "Al 1.492 0.000 1.044", "Ru 0.000 0.000 3.215", "Al 1.492 2.109 3.225", "Ru 0.000 2.109 5.400", "Al 1.492 0.000 5.386", "Ru 0.000 0.000 7.561", "Al 1.492 2.109 7.571", "Ru 0.000 2.109 9.843", "Al 1.492 0.000 9.629", "Ru 2.237 3.164 12.027", "Al 0.746 1.055 12.241", "Ru 2.237 1.055 14.309", "Al 0.746 3.164 14.299", "Ru 2.237 3.164 16.470", "Al 0.746 1.055 16.484", "Ru 2.237 1.055 18.655", "Al 0.746 3.164 18.645", "Ru 2.237 3.164 20.823", "Al 0.746 1.055 20.826"]}}, "free_path": {"highest_energy_mJ_per_m2": {"r2SCAN": 800, "PBEsol": 816, "RPBE": 691, "LDA": 841}, "agreement": "The methods agree on the sign. They span 150, or 19% of their mean size.", "its_share_of_the_vector": 0.42, "curve_r2SCAN": {"share_of_the_vector": [0.1, 0.2, 0.3, 0.4, 0.42, 0.5, 0.6, 0.7, 0.8, 0.9, 1.0], "energy_mJ_per_m2": [104, 363, 629, 800, 800, 766, 664, 524, 424, 421, 443], "restoring_stress_GPa": [7.74, 11.49, 9.07, 1.77, 0.2, -2.31, -4.96, -5.3, -1.91, 1.13, 0.0], "expansion_along_the_normal_ang": [0.02, 0.06, 0.13, 0.19, 0.21, 0.24, 0.23, 0.22, 0.21, 0.22, 0.23], "move_to_the_side_ang": [0.02, 0.02, -0.02, -0.27, -0.35, -0.44, -0.38, -0.35, -0.33, -0.21, 0.0], "largest_moment_muB": [0.0, 0.0, 0.36, 0.0, 0.0, 0.0, 0.0, 0.0, 0.0, 0.0, 0.0], "shortest_distance_across_the_plane_ang": ["Ru–Al 2.61", "Ru–Al 2.63", "Ru–Al 2.64", "Al–Ru 2.58", "Al–Ru 2.57", "Al–Ru 2.58", "Ru–Al 2.63", "Ru–Ru 2.64", "Ru–Ru 2.65", "Ru–Ru 2.63", "Ru–Ru 2.63"]}, "at_the_highest_point_r2SCAN": {"on_the_coarser_mesh_mJ_per_m2": 806, "nearest_inequivalent_atoms": [{"element": "Ru", "height_ang": -3.27, "neighbours_ang": "1 Al at 2.537, 1 Al at 2.560, 3 Al at 2.583, 1 Al at 2.587, 2 Al at 2.635, 2 Ru at 2.983, 2 Ru at 3.009, 1 Ru at 3.104, 1 Ru at 3.118", "bader_charge_e": -2.25}, {"element": "Al", "height_ang": -3.23, "neighbours_ang": "3 Ru at 2.583, 1 Ru at 2.587, 1 Ru at 2.638, 1 Ru at 2.644, 1 Ru at 2.696, 1 Ru at 2.708, 1 Al at 2.918, 1 Al at 2.941, 2 Al at 2.983, 2 Al at 3.052", "bader_charge_e": 2.05}, {"element": "Al", "height_ang": -1.2, "neighbours_ang": "1 Ru at 2.537, 1 Ru at 2.554, 1 Ru at 2.560, 1 Ru at 2.569, 2 Ru at 2.593, 1 Ru at 2.632, 1 Al at 2.918, 1 Al at 2.941, 2 Al at 2.983, 1 Al at 3.100", "bader_charge_e": 1.97}, {"element": "Ru", "height_ang": -0.98, "neighbours_ang": "1 Al at 2.554, 1 Al at 2.570, 2 Al at 2.593, 1 Al at 2.632, 1 Al at 2.696, 1 Al at 2.708, 1 Ru at 2.783, 2 Ru at 2.983, 1 Ru at 3.104, 1 Ru at 3.118", "bader_charge_e": -1.77}, {"element": "Ru", "height_ang": 1.2, "neighbours_ang": "1 Al at 2.554, 1 Al at 2.569, 2 Al at 2.593, 1 Al at 2.632, 1 Al at 2.696, 1 Al at 2.708, 1 Ru at 2.783, 2 Ru at 2.983, 1 Ru at 3.104, 1 Ru at 3.118", "bader_charge_e": -1.77}, {"element": "Al", "height_ang": 1.42, "neighbours_ang": "1 Ru at 2.537, 1 Ru at 2.554, 1 Ru at 2.559, 1 Ru at 2.570, 2 Ru at 2.593, 1 Ru at 2.632, 1 Al at 2.918, 1 Al at 2.941, 2 Al at 2.983, 1 Al at 3.100", "bader_charge_e": 1.97}], "cell_ang": [[2.983, 0.0, 0.0], [0.0, 4.219, 0.0], [-0.911, -0.685, 21.941]], "atoms_ang": ["Ru 0.020 2.096 1.015", "Al 1.511 -0.014 1.004", "Ru 0.020 -0.014 3.175", "Al 1.511 2.096 3.196", "Ru 0.017 2.097 5.371", "Al 1.510 -0.013 5.344", "Ru 0.020 -0.014 7.516", "Al 1.514 2.093 7.550", "Ru 0.034 2.086 9.803", "Al 1.491 0.000 9.582", "Ru 2.077 3.531 11.988", "Al 0.619 1.398 12.209", "Ru 2.091 1.411 14.274", "Al 0.596 3.523 14.241", "Ru 2.093 3.519 16.420", "Al 0.600 1.411 16.447", "Ru 2.090 1.412 18.616", "Al 0.599 3.521 18.595", "Ru 2.091 3.521 20.775", "Al 0.600 1.411 20.787"]}}, "energy_at_the_straight_path's_end_mJ_per_m2": {"r2SCAN": 446, "PBEsol": 457, "RPBE": 415, "LDA": 491}, "perfect_crystal_r2SCAN": {"space_group": "Pm-3m (221)", "unstrained_cell_to_which_the_indices_refer": {"a_ang": 2.983, "b_ang": 2.983, "c_ang": 2.983, "alpha": 90.0, "beta": 90.0, "gamma": 90.0}, "bulk_modulus_at_fixed_shape_and_sites_GPa": 220, "stress_xx_yy_zz_GPa_tension_positive": [4.2, 3.1, 10.4], "atoms": [{"element": "Ru", "neighbours_ang": "4 Al at 2.584, 4 Al at 2.635, 2 Ru at 2.983, 4 Ru at 3.028", "bader_charge_e": -2.06}, {"element": "Al", "neighbours_ang": "4 Ru at 2.584, 4 Ru at 2.635, 2 Al at 2.983, 4 Al at 3.028", "bader_charge_e": 2.06}]}, "notes_on_the_results": {"doubts": ["r²SCAN gave atoms moments of up to 0.36 μB, though the host isn't a magnet. It tends to overstate metals' magnetism."]}, "run_times": ["r²SCAN relaxation of the perfect crystal, in the DFT code (2 atoms): 15 s on 8 vCPUs (AMD EPYC).", "a search of paths of slip on the learned potential PET-MAD (12 atoms): 19 s on 16 vCPUs (AMD EPYC).", "r²SCAN single points of the perfect crystal, in the DFT code (20 atoms): 243 s on 8 vCPUs (Intel Xeon).", "r²SCAN relaxations and single points along a slip, in the DFT code, 4 runs (20 atoms): 598 to 3,922 s each on 16 vCPUs (AMD EPYC 9755, Intel Xeon, Intel Xeon 6975P-C).", "PBEsol search for the perfect crystal's volume, in the DFT code (2 atoms): 6 s on 8 vCPUs (AMD EPYC).", "PBEsol single points on r²SCAN's structures, in the DFT code (20 atoms): 147 s on 16 vCPUs (AMD EPYC).", "RPBE search for the perfect crystal's volume, in the DFT code (2 atoms): 9 s on 8 vCPUs (AMD EPYC).", "RPBE single points on r²SCAN's structures, in the DFT code (20 atoms): 229 s on 16 vCPUs (AMD EPYC).", "LDA search for the perfect crystal's volume, in the DFT code (2 atoms): 6 s on 8 vCPUs (AMD EPYC).", "LDA single points on r²SCAN's structures, in the DFT code (20 atoms): 437 s on 16 vCPUs (Intel Xeon)."]}